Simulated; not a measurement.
{"material": "perovskite CaTiO₃, stress-free", "wanted": "its energy against competing phases", "series": ["perovskite ATiO₃, stress-free: A changes", "perovskite CaMO₃, stress-free: M changes"], "method": "Plane-wave PAW DFT in VASP 6.6.1 (a patched build, r10), at 0 K and without spin, in a neutral periodic cell, Ca₄Ti₄O₁₂. It has a cutoff of 600 eV, mostly the GW potentials, a correction for Pulay stress, and 16 k-points, moved a quarter of a step off Γ. The learned potential PET-MAD searched for distortions from 34 shaken starts, and PBEsol relaxed its lowest minimum. Each functional relaxed the atoms and the lattice itself, and went on downhill wherever a vibration at Γ was unstable, alone or with a strain, whose stiffness was taken from the learned potential. So only distortions with this cell's period were tried. Each other phase has its own search and relaxations, in a cell and on a k-mesh of its own. The ilmenite-type, 4H hexagonal and defect-pyrochlore cells had no test of their vibrations in DFT. HSE06's energies are for the r²SCAN+rVV10 structures, as PBEsol's on a fine k-mesh plus the hybrid's change from it on a coarse one.", "definitions": "A formula unit is that of the undoped host, CaTiO₃, with its share of any added or missing atoms. Energies have no zero-point or thermal part, and no surfaces. A cell's framework is the bonds of the cations on Ti's sites, up to 1.3 times each one's mean length. The cell counts as its phase while it keeps most of the ideal framework's bonds, gains few others, and keeps roughly its shape, so it may be tilted, distorted, or rebuilt around a dopant. Coordinations are Hoppe's effective ones.", "known_errors": ["These energies have no check against measurements for such oxides.", "In four cases, finer k-meshes moved these energies by up to 1.5 meV per formula unit (6% of that difference), and HSE06's by up to 4 meV (1% of that one).", "The learned potential slightly favours polar forms. Of the first 135 cells that were searched again from another seed, two ended lower, by 1 and 4 meV per formula unit. "], "the ilmenite-type phase's energy over the perovskite one's, in meV per formula unit": {"r²SCAN+rVV10": 295.0, "PBEsol": 233.5, "LDA": 296.5, "HSE06": 175.0, "methods_agree_on_the_sign": "yes"}, "the 4H hexagonal phase's energy over the perovskite one's, in meV per formula unit": {"r²SCAN+rVV10": 497.8, "PBEsol": 413.4, "LDA": 505.4, "HSE06": 373.3, "methods_agree_on_the_sign": "yes"}, "the defect-pyrochlore phase's energy over the perovskite one's, in meV per formula unit": {"r²SCAN+rVV10": 1991.7, "PBEsol": 1855.2, "LDA": 1947.1, "HSE06": 1838.2, "methods_agree_on_the_sign": "yes"}, "each_phase_in_r²SCAN+rVV10": {"perovskite": {"space_group": "Pnma", "a_b_c_A": [3.813, 3.813, 3.802], "volume_per_formula_unit_A3": 55.25, "mean_bond_A_and_coordination": {"Ca": [2.462, 7.7], "Ti": [1.953, 6.0]}, "framework's_bonds": {"ideal": 24, "lost": 0, "new": 0}, "largest_shift_from_an_ideal_site_A": 0.44, "HSE06_gap_eV": 3.97}, "ilmenite-type": {"space_group": "R-3", "a_b_c_A": [5.272, 5.272, 14.932], "volume_per_formula_unit_A3": 59.91, "mean_bond_A_and_coordination": {"Ca": [2.327, 5.8], "Ti": [1.947, 5.4]}, "framework's_bonds": {"ideal": 12, "lost": 0, "new": 0}, "largest_shift_from_an_ideal_site_A": 0.08, "HSE06_gap_eV": 5.48}, "4H hexagonal": {"space_group": "P31c", "a_b_c_A": [5.453, 5.453, 9.43], "volume_per_formula_unit_A3": 60.71, "mean_bond_A_and_coordination": {"Ca": [2.367, 5.8], "Ti": [1.938, 5.4]}, "framework's_bonds": {"ideal": 24, "lost": 0, "new": 0}, "largest_shift_from_an_ideal_site_A": 0.89, "HSE06_gap_eV": 4.46}, "defect-pyrochlore": {"space_group": "I-42d", "a_b_c_A": [10.0, 9.994, 9.994], "volume_per_formula_unit_A3": 62.43, "mean_bond_A_and_coordination": {"Ca": [2.424, 6.0], "Ti": [1.955, 6.0]}, "framework's_bonds": {"ideal": 24, "lost": 0, "new": 0}, "largest_shift_from_an_ideal_site_A": 0.19, "HSE06_gap_eV": 1.18}}, "run_times": ["a search with the learned potential PET-MAD, 4 runs (10 to 20 atoms): 27 to 128 s each on 16 vCPUs (AMD EPYC).", "PBEsol permittivity and Born charges by perturbation theory in Quantum ESPRESSO (20 atoms): 1,868 s on 16 vCPUs (AMD EPYC).", "PBEsol forces on displaced atoms in Quantum ESPRESSO, 3 runs (20 atoms): 338 to 466 s each on 16 vCPUs (AMD EPYC, Intel Xeon)."]}